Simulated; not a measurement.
{"formula": "Cs3Ge2Br9", "space_group": "P3m1", "property": "effective masses", "method": {"name": "r²SCAN+rVV10 without spin–orbit coupling or phonons, as the bare bands' conductivity masses, averaged over each edge's carriers at 300 K", "program": "The DFT code and BoltzTraP2 26.3.1", "known_error": "In our tests against HSE06 with spin–orbit coupling, r²SCAN's mean masses were 8% off for the electrons of 12 semiconductors and 13% off for the holes of nine, which were mostly too light."}, "notes": ["A carrier's mass is the harmonic mean over directions.", "The distance to the next band is the least at one k-point, among the states within 0.1 eV of the edge."], "caution": "The crystal's structure or ground state is in some doubt; see the notes after the results.", "values": {"electron_mass_mₑ": 0.58, "electron_masses_by_direction_mₑ": {"in the ab plane": 0.82, "along c": 0.36}, "electron_density_of_states_mass_mₑ": 0.56, "effective_density_of_conduction_states_at_300_K_per_cm3": 1.1e+19, "conduction_bottom_at": "A", "distance_to_the_next_conduction_band_eV": 2.82, "hole_mass_mₑ": 1.3, "hole_masses_by_direction_mₑ": {"in the ab plane": 1.0, "along c": 3.4}, "hole_density_of_states_mass_mₑ": 2.6, "effective_density_of_valence_states_at_300_K_per_cm3": 1e+20, "valence_top_at": "H", "distance_to_the_next_valence_band_eV": 0.91}, "structure": {"cell": {"a": 7.578, "c": 9.405}, "sites": [["Cs", "1a", 0, 0, 0], ["Cs", "1b", "1/3", "2/3", 0.3316], ["Cs", "1c", "2/3", "1/3", 0.6627], ["Ge", "1a", 0, 0, 0.4633], ["Ge", "1b", "1/3", "2/3", 0.8417], ["Br", "3d", 0.1765, 0.8235, 0.6826], ["Br", "3d", 0.4901, 0.5099, 0.9903], ["Br", "3d", 0.8366, 0.1634, 0.3287]], "relaxed_in": "r²SCAN+rVV10", "starting_structure": "a guess, made by putting other elements into another crystal's structure, and relaxing or resizing it with learned potentials"}, "ground_state": {"method": "r²SCAN+rVV10", "program": "dft", "energy_above_hull_meV_per_atom": 0, "magnetic_order": "none"}, "notes_on_the_results": {"notes": ["The remaining notes are on the crystal's structure and ground state.", "At its size, the gap in r²SCAN+rVV10 is typically 20 to 40% too narrow, by our tests, and can be under half the real one."]}, "run_times": {"this_property": ["r²SCAN+rVV10 single point with band energies, 6 runs (14 atoms, 4×4×4 k-mesh): from 13 s (bands at 27 k-points) to 53 s (bands at 320 k-points) on 16 vCPUs (Intel Xeon), summing to 3.1 min.", "BoltzTraP2, band interpolation and Boltzmann transport (14 atoms, 2 bands, 412 irreducible k-points): 10 s on 4 vCPUs (AMD EPYC).", "Together these used 51 vCPU-minutes."]}}